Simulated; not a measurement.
{"formula": "Ag3In2GaSe6", "space_group": "C2", "property": "infrared spectrum", "method": {"name": "r²SCAN+rVV10, from the harmonic vibrations at Γ and the Born charges, with the response to a field in r²SCAN", "program": "dft", "known_error": "In our tests of r²SCAN on 200 measured infrared and Raman lines of 41 crystals, half of the frequencies were within 1.6% and nine in ten within 7%, soft ones worst, but no intensity was compared with a measurement."}, "notes": ["By symmetry, the optical modes are 33A + 36B, seen in both Raman and infrared spectra.", "Only a few kinds of bond are examined in naming a mode's motion, so it may also stretch others.", "The lines are at their harmonic, transverse frequencies. Stability away from Γ wasn't calculated. Intensities are areas, averaged over directions and for a mole of the formula as it's written. A relative one has the largest as 100. Brackets give the direction of the field that is absorbed. Only the main shares of the kinetic energy are given.", "The remaining notes are on the crystal's structure and ground state.", "r²SCAN+rVV10 puts Cu's and Ag's filled d levels too high, so such a compound's gap is typically 0.6 to 1.1 eV too narrow, and can close."], "caution": "Some of these results are doubtful; see the notes after them.", "values": {"infrared_active_lines": 69, "strongest_line_cm-1": 205, "its_intensity_km_per_mol": 276, "total_intensity_km_per_mol": 1849, "highest_polar_longitudinal_frequency_cm-1": 252, "lines": [{"frequency_cm-1": 18, "symmetry": "B (⊥ b)", "relative_intensity": 0, "raman_active": true, "kinetic_energy": "Ag 63%, Se 29%"}, {"frequency_cm-1": 19, "symmetry": "B (⊥ b)", "relative_intensity": 0, "raman_active": true, "kinetic_energy": "Ag 63%, Se 30%"}, {"frequency_cm-1": 25, "symmetry": "B (⊥ b)", "relative_intensity": 0, "raman_active": true, "kinetic_energy": "Ag 57%, Se 31%"}, {"frequency_cm-1": 26, "symmetry": "A (∥ b)", "relative_intensity": 0, "raman_active": true, "kinetic_energy": "Ag 59%, Se 31%"}, {"frequency_cm-1": 27, "symmetry": "A (∥ b)", "relative_intensity": 0, "raman_active": true, "kinetic_energy": "Ag 45%, Se 36%"}, {"frequency_cm-1": 27, "symmetry": "B (⊥ b)", "relative_intensity": 0, "raman_active": true, "kinetic_energy": "Ag 42%, Se 36%, In 19%"}, {"frequency_cm-1": 28, "symmetry": "A (∥ b)", "relative_intensity": 0, "raman_active": true, "kinetic_energy": "Ag 56%, Se 30%"}, {"frequency_cm-1": 30, "symmetry": "B (⊥ b)", "relative_intensity": 0, "raman_active": true, "kinetic_energy": "Ag 65%, Se 28%"}, {"frequency_cm-1": 32, "symmetry": "B (⊥ b)", "relative_intensity": 0, "raman_active": true, "kinetic_energy": "Ag 67%, Se 28%"}, {"frequency_cm-1": 32, "symmetry": "A (∥ b)", "relative_intensity": 0, "raman_active": true, "kinetic_energy": "Ag 69%, Se 29%"}, {"frequency_cm-1": 44, "symmetry": "A (∥ b)", "relative_intensity": 0, "raman_active": true, "kinetic_energy": "In 36%, Ag 36%, Se 25%"}, {"frequency_cm-1": 45, "symmetry": "B (⊥ b)", "relative_intensity": 0, "raman_active": true, "kinetic_energy": "In 42%, Se 32%, Ag 21%"}, {"frequency_cm-1": 48, "symmetry": "A (∥ b)", "relative_intensity": 0, "raman_active": true, "kinetic_energy": "Ag 45%, Se 27%, In 26%"}, {"frequency_cm-1": 48, "symmetry": "B (⊥ b)", "relative_intensity": 0, "raman_active": true, "kinetic_energy": "Ag 57%, Se 25%, In 17%"}, {"frequency_cm-1": 49, "symmetry": "A (∥ b)", "relative_intensity": 0, "raman_active": true, "kinetic_energy": "Ag 42%, Se 28%, In 20%"}, {"frequency_cm-1": 52, "symmetry": "A (∥ b)", "relative_intensity": 0, "raman_active": true, "kinetic_energy": "Ag 69%, Se 17%"}, {"frequency_cm-1": 56, "symmetry": "B (⊥ b)", "relative_intensity": 0, "raman_active": true, "kinetic_energy": "In 44%, Se 32%, Ag 19%"}, {"frequency_cm-1": 58, "symmetry": "A (∥ b)", "relative_intensity": 0, "raman_active": true, "kinetic_energy": "Ag 34%, Se 29%, In 26%"}, {"frequency_cm-1": 63, "symmetry": "B (⊥ b)", "relative_intensity": 0, "raman_active": true, "kinetic_energy": "In 37%, Se 29%, Ag 26%"}, {"frequency_cm-1": 67, "symmetry": "B (⊥ b)", "relative_intensity": 0, "raman_active": true, "kinetic_energy": "In 34%, Se 27%, Ag 27%"}, {"frequency_cm-1": 68, "symmetry": "A (∥ b)", "relative_intensity": 0, "raman_active": true, "kinetic_energy": "In 37%, Se 27%, Ag 25%"}, {"frequency_cm-1": 69, "symmetry": "B (⊥ b)", "relative_intensity": 0, "raman_active": true, "kinetic_energy": "In 31%, Ag 28%, Se 27%"}, {"frequency_cm-1": 84, "symmetry": "B (⊥ b)", "relative_intensity": 0, "raman_active": true, "kinetic_energy": "Ag 40%, Se 31%, In 22%"}, {"frequency_cm-1": 86, "symmetry": "A (∥ b)", "relative_intensity": 0, "raman_active": true, "kinetic_energy": "Se 35%, Ag 35%, In 17%"}, {"frequency_cm-1": 104, "symmetry": "B (⊥ b)", "relative_intensity": 0, "raman_active": true, "kinetic_energy": "Ag 51%, In 26%, Se 21%"}, {"frequency_cm-1": 108, "symmetry": "A (∥ b)", "relative_intensity": 0, "raman_active": true, "kinetic_energy": "Ag 35%, Se 34%, In 18%"}, {"frequency_cm-1": 111, "symmetry": "B (⊥ b)", "relative_intensity": 2, "raman_active": true, "kinetic_energy": "Ag 43%, In 33%, Se 23%"}, {"frequency_cm-1": 119, "symmetry": "A (∥ b)", "relative_intensity": 0, "raman_active": true, "kinetic_energy": "Ag 38%, Se 25%, In 25%"}, {"frequency_cm-1": 120, "symmetry": "B (⊥ b)", "relative_intensity": 14, "raman_active": true, "kinetic_energy": "Ag 48%, Se 25%"}, {"frequency_cm-1": 121, "symmetry": "B (⊥ b)", "relative_intensity": 12, "raman_active": true, "kinetic_energy": "Ag 45%, Se 27%"}, {"frequency_cm-1": 124, "symmetry": "A (∥ b)", "relative_intensity": 0, "raman_active": true, "kinetic_energy": "Ag 33%, Se 32%, In 23%"}, {"frequency_cm-1": 132, "symmetry": "B (⊥ b)", "relative_intensity": 0, "raman_active": true, "kinetic_energy": "Se 38%, Ag 28%, Ga 19%"}, {"frequency_cm-1": 139, "symmetry": "A (∥ b)", "relative_intensity": 13, "raman_active": true, "kinetic_energy": "Se 36%, Ag 26%, In 23%"}, {"frequency_cm-1": 146, "symmetry": "A (∥ b)", "relative_intensity": 45, "raman_active": true, "kinetic_energy": "Se 77%, Ag 17%"}, {"frequency_cm-1": 147, "symmetry": "B (⊥ b)", "relative_intensity": 1, "raman_active": true, "kinetic_energy": "Se 72%, Ag 26%"}, {"frequency_cm-1": 149, "symmetry": "A (∥ b)", "relative_intensity": 13, "raman_active": true, "kinetic_energy": "Se 79%, Ag 18%"}, {"frequency_cm-1": 150, "symmetry": "A (∥ b)", "relative_intensity": 7, "raman_active": true, "kinetic_energy": "Se 71%, Ag 27%"}, {"frequency_cm-1": 151, "symmetry": "B (⊥ b)", "relative_intensity": 1, "raman_active": true, "kinetic_energy": "Se 87%"}, {"frequency_cm-1": 153, "symmetry": "A (∥ b)", "relative_intensity": 0, "raman_active": true, "kinetic_energy": "Se 98%"}, {"frequency_cm-1": 156, "symmetry": "B (⊥ b)", "relative_intensity": 6, "raman_active": true, "kinetic_energy": "Se 70%, Ag 26%"}, {"frequency_cm-1": 157, "symmetry": "B (⊥ b)", "relative_intensity": 26, "raman_active": true, "kinetic_energy": "Se 69%, Ag 28%"}, {"frequency_cm-1": 159, "symmetry": "A (∥ b)", "relative_intensity": 1, "raman_active": true, "kinetic_energy": "Se 69%, Ag 24%"}, {"frequency_cm-1": 159, "symmetry": "B (⊥ b)", "relative_intensity": 19, "raman_active": true, "kinetic_energy": "Se 70%, Ag 28%"}, {"frequency_cm-1": 161, "symmetry": "A (∥ b)", "relative_intensity": 3, "raman_active": true, "kinetic_energy": "Se 72%, Ag 25%"}, {"frequency_cm-1": 162, "symmetry": "B (⊥ b)", "relative_intensity": 0, "raman_active": true, "kinetic_energy": "Se 72%, Ag 23%"}, {"frequency_cm-1": 170, "symmetry": "A (∥ b)", "relative_intensity": 0, "raman_active": true, "kinetic_energy": "Se 100%"}, {"frequency_cm-1": 175, "symmetry": "A (∥ b)", "relative_intensity": 0, "raman_active": true, "kinetic_energy": "Se 91%"}, {"frequency_cm-1": 176, "symmetry": "B (⊥ b)", "relative_intensity": 0, "raman_active": true, "kinetic_energy": "Se 89%"}, {"frequency_cm-1": 188, "symmetry": "A (∥ b)", "relative_intensity": 0, "raman_active": true, "kinetic_energy": "Se 91%", "motion": "stretches In–Se"}, {"frequency_cm-1": 190, "symmetry": "B (⊥ b)", "relative_intensity": 0, "raman_active": true, "kinetic_energy": "Se 86%"}, {"frequency_cm-1": 197, "symmetry": "A (∥ b)", "relative_intensity": 0, "raman_active": true, "kinetic_energy": "Se 99%"}, {"frequency_cm-1": 204, "symmetry": "B (⊥ b)", "relative_intensity": 80, "raman_active": true, "kinetic_energy": "Se 58%, In 39%", "motion": "stretches In–Se"}, {"frequency_cm-1": 205, "symmetry": "B (⊥ b)", "relative_intensity": 100, "raman_active": true, "kinetic_energy": "Se 56%, In 41%", "motion": "stretches In–Se"}, {"frequency_cm-1": 208, "symmetry": "A (∥ b)", "relative_intensity": 2, "raman_active": true, "kinetic_energy": "Se 64%, In 34%", "motion": "stretches In–Se"}, {"frequency_cm-1": 208, "symmetry": "B (⊥ b)", "relative_intensity": 19, "raman_active": true, "kinetic_energy": "Se 62%, In 36%", "motion": "stretches In–Se"}, {"frequency_cm-1": 209, "symmetry": "A (∥ b)", "relative_intensity": 3, "raman_active": true, "kinetic_energy": "Se 67%, In 31%", "motion": "stretches In–Se"}, {"frequency_cm-1": 210, "symmetry": "A (∥ b)", "relative_intensity": 16, "raman_active": true, "kinetic_energy": "Se 68%, In 32%", "motion": "stretches In–Se"}, {"frequency_cm-1": 212, "symmetry": "B (⊥ b)", "relative_intensity": 2, "raman_active": true, "kinetic_energy": "Se 64%, In 35%", "motion": "stretches In–Se"}, {"frequency_cm-1": 213, "symmetry": "A (∥ b)", "relative_intensity": 47, "raman_active": true, "kinetic_energy": "Se 67%, In 32%", "motion": "stretches In–Se"}, {"frequency_cm-1": 214, "symmetry": "B (⊥ b)", "relative_intensity": 16, "raman_active": true, "kinetic_energy": "Se 66%, In 33%", "motion": "stretches In–Se"}, {"frequency_cm-1": 217, "symmetry": "B (⊥ b)", "relative_intensity": 7, "raman_active": true, "kinetic_energy": "Se 65%, In 34%", "motion": "stretches In–Se"}, {"frequency_cm-1": 219, "symmetry": "A (∥ b)", "relative_intensity": 0, "raman_active": true, "kinetic_energy": "Se 65%, In 34%", "motion": "stretches In–Se"}, {"frequency_cm-1": 221, "symmetry": "B (⊥ b)", "relative_intensity": 17, "raman_active": true, "kinetic_energy": "Se 66%, In 31%", "motion": "stretches In–Se"}, {"frequency_cm-1": 234, "symmetry": "A (∥ b)", "relative_intensity": 76, "raman_active": true, "kinetic_energy": "Ga 51%, Se 49%", "motion": "stretches Ga–Se"}, {"frequency_cm-1": 235, "symmetry": "B (⊥ b)", "relative_intensity": 15, "raman_active": true, "kinetic_energy": "Ga 51%, Se 49%", "motion": "stretches Ga–Se"}, {"frequency_cm-1": 239, "symmetry": "B (⊥ b)", "relative_intensity": 60, "raman_active": true, "kinetic_energy": "Ga 55%, Se 45%", "motion": "stretches Ga–Se"}, {"frequency_cm-1": 241, "symmetry": "A (∥ b)", "relative_intensity": 4, "raman_active": true, "kinetic_energy": "Ga 57%, Se 42%", "motion": "stretches Ga–Se"}, {"frequency_cm-1": 244, "symmetry": "B (⊥ b)", "relative_intensity": 36, "raman_active": true, "kinetic_energy": "Ga 51%, Se 47%", "motion": "stretches Ga–Se"}, {"frequency_cm-1": 248, "symmetry": "A (∥ b)", "relative_intensity": 1, "raman_active": true, "kinetic_energy": "Ga 53%, Se 46%", "motion": "stretches Ga–Se"}]}, "structure": {"cell": {"a": 8.586, "b": 11.496, "c": 13.589, "beta": 108.41}, "sites": [["Ag", "2a", 0, 0, 0], ["Ag", "2b", 0, 0.2489, 0.5], ["Ag", "4c", 0.1601, 0.4937, 0.3293], ["Ag", "4c", 0.1684, 0.7439, 0.8438], ["In", "2a", 0, 0.4964, 0], ["In", "2b", 0, 0.7429, 0.5], ["In", "4c", 0.1592, 0.9952, 0.3285], ["Ga", "4c", 0.1662, 0.2471, 0.8321], ["Se", "4c", 0.0678, 0.1306, 0.1672], ["Se", "4c", 0.0849, 0.8653, 0.6687], ["Se", "4c", 0.0949, 0.3652, 0.677], ["Se", "4c", 0.1, 0.6273, 0.1642], ["Se", "4c", 0.2417, 0.3685, 0.9851], ["Se", "4c", 0.2496, 0.6159, 0.5017]], "relaxed_in": "r²SCAN+rVV10", "starting_structure": "a guess, made by putting other elements into another crystal's structure, and relaxing or resizing it with learned potentials"}, "ground_state": {"method": "r²SCAN+rVV10", "program": "dft", "energy_above_hull_meV_per_atom": 2, "magnetic_order": "none"}, "notes_on_the_results": {"notes": ["The second strongest line, at 204 cm⁻¹, is 80% as strong as the strongest, so a small error could make them change places.", "The Born charges, as means over directions and each element's atoms, are 1.23 for Ag, 2.87 for In, 2.70 for Ga and −2.02 for Se. A line's dipole needn't follow from the mean Born charges, since their principal values run from −2.95 to −1.38 for Se.", "The lowest vibration at Γ, at 18 cm⁻¹, is too near zero to tell whether the crystal would distort."]}, "run_times": {"this_property": ["r²SCAN+rVV10 finite-difference Γ-point phonons with their ground state (24 atoms, 72 k-points): 50 min on 16 vCPUs (Intel Xeon).", "r²SCAN DFPT permittivity and Born charges with their ground state (24 atoms, 72 k-points, further k-points of its own for the field's response): 11 min on 16 vCPUs (Intel Xeon).", "Together these used 16 vCPU-hours."]}}